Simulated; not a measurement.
{"formula": "Fr2GeB4O9", "space_group": "C2", "property": "band gap", "method": {"name": "HSE06, without phonons or spin–orbit coupling, but for the values that name the coupling", "program": "dft", "known_error": "In our tests on crystals other than halides to which it gave 4 to 6 eV, HSE06 missed 14 measured band gaps by 0.4 eV on average, nearly always too narrow, and 28 edges of absorption by as much, either way."}, "notes": ["The change that spin–orbit coupling makes to the gap is from HSE06 made self-consistent with it.", "Coordinates of k are in the reciprocal axes of the conventional cell.", "The remaining notes are on the crystal's structure and ground state.", "Nearly all the compounds of Fr from which the hull is built are copies of like elements' compounds, so a missing competing phase is likelier than usual."], "values": {"band_gap_eV": 5.81, "gap_type": "direct", "valence_top_at": "Γ", "conduction_bottom_at": "Γ", "least_direct_gap_eV": 5.81, "band_gap_with_spin_orbit_eV": 5.79, "gap_type_with_spin_orbit": "indirect, but nearly direct", "least_direct_gap_with_spin_orbit_eV": 5.81}, "structure": {"cell": {"a": 9.575, "b": 10.052, "c": 6.835, "beta": 133.55}, "sites": [["Fr", "2a", 0, 0, 0], ["Fr", "2b", 0, 0.2716, 0.5], ["Ge", "2a", 0, 0.5145, 0], ["B", "4c", 0.0587, 0.6744, 0.393], ["B", "4c", 0.218, 0.8131, 0.7973], ["O", "2b", 0, 0.5931, 0.5], ["O", "4c", 0.1064, 0.7583, 0.8333], ["O", "4c", 0.1372, 0.5993, 0.3042], ["O", "4c", 0.1642, 0.4157, 0.0257], ["O", "4c", 0.2165, 0.7702, 0.6074]], "relaxed_in": "r²SCAN", "starting_structure": "a guess, made by putting other elements into another crystal's structure, with its cell estimated from like compounds, by learned potentials and a fit to DFT's volumes"}, "ground_state": {"method": "r²SCAN", "program": "dft", "energy_above_hull_meV_per_atom": 0, "band_gap_eV": 4.73, "band_gap_with_spin_orbit_eV": 4.72, "magnetic_order": "none"}, "notes_on_the_results": {"notes": ["The valence bands are as high at the zone-boundary point k = (0.5, 0.5, −0.5), to within 0.01 eV."]}, "run_times": {"this_property": ["HSE06 single point with band energies, 2 runs (16 atoms): 16 s (3×3×3 k-mesh, bands at 5 k-points) and 28 s (16 k-points, bands at 2 k-points) on 16 vCPUs.", "HSE06+SOC single point with band energies (16 atoms, 16 k-points, bands at 2 k-points): 5.2 min on 32 vCPUs (Intel Xeon).", "Together these used 3.0 vCPU-hours."]}}